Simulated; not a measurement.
{"material": "Pbcm TlF(001) on P6₃/mmc MgMoN₂(10-10)", "family": "junctions of semiconductors and insulators", "design": {"substrate": "MgMoN2", "film": "TlF", "fit": 1}, "method": "One abrupt interface between two stoichiometric slabs in vacuum, at 0 K, with the film strained to the substrate. Indices are on the axes of each space group's standard setting. Each crystal was relaxed beforehand in r²SCAN+rVV10 in VASP. The learned potential PET-MAD ranked its faces and endings, and with D3 chose the arrangement, and but for magnetic metals and some other magnets set the film's thinning and inner displacements and each slab's far face, which DFT holds as they are. r²SCAN+rVV10 in our DFT code (PAW, 480 eV, dipole correction) relaxed up to 6 Å on each side of the interface, and the same atoms of each slab alone, for up to three pairs of endings. The values are those of the pair with the highest work of separation less the cost of its two cuts, which is the potential's less what the bare slabs gain in DFT. Band edges are those of the unstrained bulk crystals in HSE06, plus any spin–orbit shift from r²SCAN in VASP, lined up by the atoms' potentials in each slab's middle, and followed to the interface along any field there.", "check_against_measurements": {"summary": "The valence offsets were compared with published measurements on 103 pairs, whatever face was measured, and the conduction offsets on 40, many of them derived from measured gaps. They were 0.91 and 0.93 eV off (root mean square). Half of the valence offsets were within 0.38 eV, but 19 missed by over 1 eV, and the worst by 3.9 eV. Sorted afterwards, those with a face that is said to be made neutral by a partly filled plane, or with a warning of a field, did no better than predicting no change, and those with a gap of over 6 eV were about 1.2 eV off. The work and the dipole are unchecked. About a fifth of the library was added after this comparison: most of its magnets, ordered alloys and semimetals, every crystal of over 24 atoms, and those with Pr, Nd or a noble gas.", "properties": {"valence offset": {"bar": "missed, with a mean error in a change of 0.92 eV, against a bar of 0.35 and 1.76 for predicting no change", "least_change_taken_as_resolved": "0.95 eV"}, "conduction offset": {"bar": "missed, with a mean error in a change of 0.70 eV, against a bar of 0.35 and 1.42 for predicting no change", "least_change_taken_as_resolved": "0.95 eV"}}}, "warnings": ["Nothing tests how far the two crystals would react in time, or whether this interface could be grown. Other faces, endings or oxygen contents can give very different values."], "caution": "Some of these results are doubtful; see the notes after them.", "substrate": {"formula": "MgMoN2", "space_group": "P6_3/mmc", "lattice_lengths_A": [2.906, 2.906, 10.504], "face": "(10-10)", "cells_in_the_ending": 1, "outer_planes_before_relaxing": "Mo, N₂ at 0.8 Å, Mg₂ at 1.7 Å, MoN₂ at 2.5 Å", "on_the_relaxed_bare_face": "each element's outermost atom lies at a depth of 0.0 Å for Mo, 0.7 Å for N and 1.5 Å for Mg", "hse06_gap_eV": 1.28, "r2scan_rvv10_gap_without_spin_orbit_coupling_eV": 0.87, "spin_orbit_coupling_included": true, "bare_ionisation_energy_eV": 3.52, "bare_electron_affinity_eV": 2.24}, "film": {"formula": "TlF", "space_group": "Pbcm", "lattice_lengths_A": [6.046, 5.356, 5.044], "face": "(001)", "cells_in_the_ending": 1, "outer_planes_before_relaxing": "Tl₂F₂, Tl₂F₂ at 2.5 Å", "on_the_relaxed_bare_face": "each element's outermost atom lies at a depth of 0.0 Å for Tl and 0.2 Å for F", "note": "The lattice lengths are the unstrained crystal's, and the bare levels the strained film's.", "hse06_gap_eV": 3.49, "r2scan_rvv10_gap_without_spin_orbit_coupling_eV": 3.12, "spin_orbit_coupling_included": true, "bare_ionisation_energy_eV": 6.25, "bare_electron_affinity_eV": 2.75}, "fit": "2 cells of TlF(001) on 2 of MgMoN₂(10-10), with [100] along [1-210], in 61.1 Å² and 208 atoms; the film is strained by −1.9% and −3.9% in the plane and +2.5% along its normal", "values": {"valence_offset_eV": -3.19, "conduction_offset_eV": -0.97, "work_of_separation_J_per_m2": 1.02, "shortest_distance_across_A": 1.97, "interface_dipole_eV": -0.46, "alignment": "staggered (type II), with the lower conduction edge in TlF and the higher valence edge in MgMoN₂"}, "standard_errors": {"valence_offset_eV": 0.2, "conduction_offset_eV": 0.2, "interface_dipole_eV": 0.2}, "definitions": {"valence_offset_eV": "The film's valence edge less the substrate's.", "conduction_offset_eV": "The film's conduction edge less the substrate's.", "work_of_separation_J_per_m2": "The energy to part the interface into two relaxed slabs, with the film still strained.", "shortest_distance_across_A": "The shortest distance between an atom of the substrate and one of the film.", "interface_dipole_eV": "How far joining raises the film's levels against the substrate's, from where a common vacuum level puts them.", "standard_errors": "Rough allowances for tied endings, a field in a slab, charge in r²SCAN's bands or a semimetal's gap on the k-mesh. They aren't statistical, and leave out the method's own error."}, "search": ["the learned potential PET-MAD, with D3's dispersion, relaxed 32 placings, and has a work of separation of 1.20 J/m² for this one", "MgMoN₂ ends, before relaxing and in one cell of its face, in Mo, N₂ at 0.8 Å, Mg₂ at 1.7 Å, MoN₂ at 2.5 Å", "TlF ends, before relaxing and in one cell of its face, in Tl₂F₂, Tl₂F₂ at 2.5 Å"], "other_endings": [], "bonding": "shortest distance across 1.97 Å (F–Mg, the film's atom first); contacts within 1.17 times their covalent radii and 0.7 Å of both atoms' shortest: F–Mg 3.3 per nm² at 1.97–1.98 Å, F–Mo 3.3 per nm² at 2.11–2.12 Å, Tl–Mg 3.3 per nm² at 3.01–3.23 Å", "structure": {"cell_A": [[5.813, 0.0, 0.0], [0.0, 10.504, 0.0], [0.0, 0.0, 57.6]], "symbols": "Mo N N Mg Mg Mo N N Mo N N Mg Mg Mo N N Mo N N Mg Mg Mo N N Mo N N Mg Mg Mo N N Mo N N Mg Mg Mo N N Mo N N Mg Mg Mo N N Mo N N Mg Mg Mo N N Mo N N Mg Mg Mo N N Mo N N Mg Mg N N Mo Mo N N Mg Mg Mo N N Mo N N Mg Mg Mo N N Mo N N Mg Mg Mo N N Mo N N Mg Mg Mo N N Mo N N Mg Mg Mo N N Mo N N Mg Mg Mo N N Mo N N Mg Mg Mo N N Mo N N Mg Mg Mo N N Mo N N Mg Mg N N Mo Tl Tl F F Tl Tl F F Tl Tl F F Tl Tl F F Tl Tl F F Tl Tl F F Tl Tl F F Tl Tl F F Tl Tl F F Tl Tl F F Tl Tl F F Tl Tl F F Tl Tl F F Tl Tl F F Tl Tl F F Tl Tl F F", "substrate_atoms": 144, "positions_from_the_learned_potential_A": [[5.81, 7.88, 7.2], [1.45, 6.57, 7.82], [1.45, 9.18, 7.82], [5.81, 0.06, 8.65], [5.81, 5.2, 8.65], [1.45, 7.88, 9.55], [1.45, 3.92, 9.49], [1.45, 1.33, 9.5], [0.0, 2.63, 10.26], [5.81, 6.6, 10.36], [5.81, 9.16, 10.36], [1.45, 0.02, 11.16], [1.45, 5.23, 11.16], [0.0, 7.88, 12.02], [0.0, 3.89, 12.01], [0.0, 1.36, 12.01], [1.45, 2.63, 12.84], [1.45, 6.59, 12.84], [1.45, 9.17, 12.84], [0.0, 0.0, 13.68], [0.0, 5.25, 13.68], [1.45, 7.88, 14.52], [1.45, 3.92, 14.52], [1.45, 1.33, 14.52], [0.0, 2.63, 15.36], [0.0, 6.59, 15.36], [0.0, 9.17, 15.36], [1.45, 0.0, 16.19], [1.45, 5.25, 16.19], [0.0, 7.88, 17.03], [0.0, 3.92, 17.03], [0.0, 1.33, 17.03], [1.45, 2.63, 17.87], [1.45, 6.59, 17.87], [1.45, 9.17, 17.87], [0.0, 0.0, 18.71], [0.0, 5.25, 18.71], [1.45, 7.88, 19.55], [1.45, 3.92, 19.55], [1.45, 1.33, 19.55], [0.0, 2.63, 20.39], [0.0, 6.59, 20.39], [0.0, 9.17, 20.39], [1.45, 0.0, 21.23], [1.45, 5.25, 21.23], [2.91, 7.88, 22.07], [2.91, 3.92, 22.07], [2.91, 1.33, 22.07], [1.45, 2.63, 22.91], [1.45, 6.59, 22.91], [1.45, 9.17, 22.91], [0.0, 0.0, 23.75], [0.0, 5.25, 23.75], [1.45, 7.88, 24.59], [1.45, 3.92, 24.56], [1.45, 1.33, 24.56], [5.81, 2.63, 25.39], [5.81, 6.61, 25.41], [0.0, 9.15, 25.41], [1.43, 10.49, 26.27], [1.47, 5.27, 26.27], [2.91, 7.88, 27.15], [2.91, 3.89, 27.04], [2.91, 1.34, 27.04], [1.45, 2.62, 27.86], [1.43, 6.59, 27.91], [1.47, 9.16, 27.91], [0.01, 10.21, 29.07], [5.8, 5.26, 28.68], [1.5, 3.91, 29.55], [1.41, 1.33, 29.55], [0.0, 2.64, 30.27], [2.9, 7.88, 7.2], [4.36, 6.57, 7.82], [4.36, 9.18, 7.82], [2.91, 0.06, 8.65], [2.91, 5.2, 8.65], [4.36, 7.88, 9.55], [4.36, 3.92, 9.49], [4.36, 1.33, 9.5], [2.91, 2.63, 10.26], [2.91, 6.6, 10.36], [2.91, 9.16, 10.36], [4.36, 0.02, 11.16], [4.36, 5.23, 11.16], [2.91, 7.88, 12.02], [2.91, 3.89, 12.01], [2.91, 1.36, 12.01], [4.36, 2.63, 12.84], [4.36, 6.59, 12.84], [4.36, 9.17, 12.84], [2.91, 0.0, 13.68], [2.91, 5.25, 13.68], [4.36, 7.88, 14.52], [4.36, 3.92, 14.52], [4.36, 1.33, 14.52], [2.91, 2.63, 15.36], [2.91, 6.59, 15.36], [2.91, 9.17, 15.36], [4.36, 0.0, 16.19], [4.36, 5.25, 16.19], [2.91, 7.88, 17.03], [2.91, 3.92, 17.03], [2.91, 1.33, 17.03], [4.36, 2.63, 17.87], [4.36, 6.59, 17.87], [4.36, 9.17, 17.87], [2.91, 0.0, 18.71], [2.91, 5.25, 18.71], [4.36, 7.88, 19.55], [4.36, 3.92, 19.55], [4.36, 1.33, 19.55], [2.91, 2.63, 20.39], [2.91, 6.59, 20.39], [2.91, 9.17, 20.39], [4.36, 0.0, 21.23], [4.36, 5.25, 21.23], [5.81, 7.88, 22.07], [5.81, 3.92, 22.07], [5.81, 1.33, 22.07], [4.36, 2.63, 22.91], [4.36, 6.59, 22.91], [4.36, 9.17, 22.91], [2.91, 0.0, 23.75], [2.91, 5.25, 23.75], [4.36, 7.88, 24.59], [4.36, 3.92, 24.56], [4.36, 1.33, 24.56], [2.9, 2.62, 25.39], [2.91, 6.61, 25.41], [2.91, 9.15, 25.41], [4.38, 10.49, 26.28], [4.33, 5.27, 26.27], [0.0, 7.88, 27.14], [5.81, 3.91, 27.04], [5.81, 1.36, 27.04], [4.36, 2.62, 27.86], [4.36, 6.59, 27.92], [4.35, 9.16, 27.92], [2.91, 10.49, 28.68], [2.89, 5.54, 29.05], [4.32, 3.92, 29.56], [4.39, 1.33, 29.56], [2.9, 2.6, 30.27], [2.95, 6.53, 50.4], [0.0, 3.9, 50.39], [2.4, 4.04, 50.24], [0.56, 6.66, 50.24], [5.74, 6.45, 47.74], [3.03, 9.07, 47.75], [0.58, 8.94, 47.83], [2.39, 6.32, 47.83], [3.04, 6.62, 45.13], [5.74, 3.97, 45.12], [2.33, 4.19, 45.12], [0.63, 6.82, 45.12], [5.73, 6.44, 42.54], [3.04, 9.09, 42.54], [0.64, 8.86, 42.53], [2.33, 6.23, 42.54], [3.04, 6.62, 39.95], [5.74, 3.97, 39.95], [2.33, 4.19, 39.95], [0.63, 6.82, 39.95], [5.73, 6.44, 37.36], [3.04, 9.09, 37.37], [0.64, 8.86, 37.36], [2.33, 6.23, 37.36], [3.01, 6.71, 34.73], [5.74, 3.99, 34.81], [2.31, 4.12, 34.86], [0.73, 6.77, 33.77], [0.07, 6.66, 31.36], [2.85, 9.12, 31.48], [0.19, 9.25, 30.78], [2.71, 6.53, 30.75], [2.95, 1.27, 50.4], [0.0, 9.15, 50.39], [2.4, 9.29, 50.24], [0.56, 1.41, 50.24], [5.74, 1.19, 47.74], [3.03, 3.82, 47.75], [0.58, 3.69, 47.83], [2.39, 1.07, 47.83], [3.04, 1.37, 45.13], [5.74, 9.22, 45.12], [2.33, 9.44, 45.12], [0.63, 1.57, 45.12], [5.73, 1.19, 42.54], [3.04, 3.84, 42.54], [0.64, 3.61, 42.53], [2.33, 0.98, 42.54], [3.04, 1.37, 39.95], [5.74, 9.22, 39.95], [2.33, 9.44, 39.95], [0.63, 1.57, 39.95], [5.73, 1.19, 37.36], [3.04, 3.84, 37.37], [0.64, 3.61, 37.36], [2.33, 0.98, 37.36], [3.01, 1.3, 34.77], [5.74, 9.01, 34.72], [2.25, 9.4, 34.02], [0.62, 1.58, 34.78], [5.56, 0.75, 32.4], [3.22, 4.54, 32.35], [0.14, 3.69, 32.02], [2.77, 1.53, 32.01]], "relaxed_positions_A": [[5.81, 7.88, 7.2], [1.45, 6.57, 7.82], [1.45, 9.18, 7.82], [5.81, 0.06, 8.65], [5.81, 5.2, 8.65], [1.45, 7.88, 9.55], [1.45, 3.92, 9.49], [1.45, 1.33, 9.5], [0.0, 2.63, 10.26], [5.81, 6.6, 10.36], [5.81, 9.16, 10.36], [1.45, 0.02, 11.16], [1.45, 5.23, 11.16], [0.0, 7.88, 12.02], [0.0, 3.89, 12.01], [0.0, 1.36, 12.01], [1.45, 2.63, 12.84], [1.45, 6.59, 12.84], [1.45, 9.17, 12.84], [0.0, 0.0, 13.68], [0.0, 5.25, 13.68], [1.45, 7.88, 14.52], [1.45, 3.92, 14.52], [1.45, 1.33, 14.52], [0.0, 2.63, 15.36], [0.0, 6.59, 15.36], [0.0, 9.17, 15.36], [1.45, 0.0, 16.19], [1.45, 5.25, 16.19], [0.0, 7.88, 17.03], [0.0, 3.92, 17.03], [0.0, 1.33, 17.03], [1.45, 2.63, 17.87], [1.45, 6.59, 17.87], [1.45, 9.17, 17.87], [0.0, 0.0, 18.71], [0.0, 5.25, 18.71], [1.45, 7.88, 19.55], [1.45, 3.92, 19.55], [1.45, 1.33, 19.55], [0.0, 2.63, 20.39], [0.0, 6.59, 20.39], [0.0, 9.17, 20.39], [1.45, 0.0, 21.23], [1.45, 5.25, 21.23], [2.91, 7.88, 22.07], [2.91, 3.92, 22.07], [2.91, 1.33, 22.07], [1.45, 2.63, 22.91], [1.45, 6.59, 22.91], [1.45, 9.17, 22.91], [0.0, 0.0, 23.75], [0.0, 5.25, 23.75], [1.45, 7.88, 24.6], [1.46, 3.91, 24.57], [1.45, 1.34, 24.57], [5.81, 2.63, 25.4], [5.81, 6.6, 25.43], [-0.0, 9.15, 25.43], [1.43, 10.49, 26.29], [1.47, 5.26, 26.28], [2.9, 7.88, 27.17], [2.9, 3.89, 27.06], [2.9, 1.34, 27.06], [1.45, 2.62, 27.88], [1.43, 6.57, 27.91], [1.47, 9.17, 27.92], [0.01, 10.26, 29.05], [5.81, 5.24, 28.7], [1.48, 3.89, 29.56], [1.42, 1.35, 29.57], [0.0, 2.64, 30.32], [2.9, 7.88, 7.2], [4.36, 6.57, 7.82], [4.36, 9.18, 7.82], [2.91, 0.06, 8.65], [2.91, 5.2, 8.65], [4.36, 7.88, 9.55], [4.36, 3.92, 9.49], [4.36, 1.33, 9.5], [2.91, 2.63, 10.26], [2.91, 6.6, 10.36], [2.91, 9.16, 10.36], [4.36, 0.02, 11.16], [4.36, 5.23, 11.16], [2.91, 7.88, 12.02], [2.91, 3.89, 12.01], [2.91, 1.36, 12.01], [4.36, 2.63, 12.84], [4.36, 6.59, 12.84], [4.36, 9.17, 12.84], [2.91, 0.0, 13.68], [2.91, 5.25, 13.68], [4.36, 7.88, 14.52], [4.36, 3.92, 14.52], [4.36, 1.33, 14.52], [2.91, 2.63, 15.36], [2.91, 6.59, 15.36], [2.91, 9.17, 15.36], [4.36, 0.0, 16.19], [4.36, 5.25, 16.19], [2.91, 7.88, 17.03], [2.91, 3.92, 17.03], [2.91, 1.33, 17.03], [4.36, 2.63, 17.87], [4.36, 6.59, 17.87], [4.36, 9.17, 17.87], [2.91, 0.0, 18.71], [2.91, 5.25, 18.71], [4.36, 7.88, 19.55], [4.36, 3.92, 19.55], [4.36, 1.33, 19.55], [2.91, 2.63, 20.39], [2.91, 6.59, 20.39], [2.91, 9.17, 20.39], [4.36, 0.0, 21.23], [4.36, 5.25, 21.23], [5.81, 7.88, 22.07], [5.81, 3.92, 22.07], [5.81, 1.33, 22.07], [4.36, 2.63, 22.91], [4.36, 6.59, 22.91], [4.36, 9.17, 22.91], [2.91, 0.0, 23.75], [2.91, 5.25, 23.75], [4.36, 7.88, 24.6], [4.36, 3.91, 24.57], [4.36, 1.34, 24.57], [2.91, 2.62, 25.4], [2.91, 6.61, 25.43], [2.91, 9.15, 25.43], [4.38, 10.49, 26.29], [4.34, 5.26, 26.28], [-0.0, 7.87, 27.17], [5.81, 3.9, 27.06], [5.81, 1.36, 27.06], [4.36, 2.62, 27.89], [4.36, 6.57, 27.92], [4.35, 9.17, 27.93], [2.91, 10.5, 28.72], [2.89, 5.48, 29.03], [4.35, 3.89, 29.58], [4.36, 1.35, 29.59], [2.9, 2.6, 30.32], [2.98, 6.6, 50.37], [0.03, 3.98, 50.36], [2.43, 4.12, 50.2], [0.59, 6.74, 50.2], [5.77, 6.52, 47.71], [3.06, 9.15, 47.71], [0.61, 9.02, 47.79], [2.42, 6.4, 47.79], [3.07, 6.7, 45.09], [5.77, 4.05, 45.09], [2.36, 4.27, 45.09], [0.66, 6.9, 45.09], [5.76, 6.52, 42.5], [3.07, 9.17, 42.5], [0.67, 8.94, 42.5], [2.36, 6.31, 42.5], [3.07, 6.7, 39.92], [5.77, 4.05, 39.92], [2.36, 4.27, 39.91], [0.66, 6.9, 39.91], [5.76, 6.52, 37.33], [3.07, 9.17, 37.33], [0.67, 8.94, 37.33], [2.36, 6.31, 37.33], [3.11, 6.78, 34.66], [5.79, 4.08, 34.71], [2.34, 4.21, 34.87], [0.81, 6.84, 33.69], [0.14, 6.7, 31.33], [2.77, 9.16, 31.66], [0.17, 9.29, 30.77], [2.73, 6.48, 30.72], [2.98, 1.35, 50.37], [0.03, 9.23, 50.36], [2.43, 9.37, 50.2], [0.59, 1.49, 50.2], [5.77, 1.27, 47.71], [3.06, 3.9, 47.71], [0.61, 3.77, 47.79], [2.42, 1.15, 47.79], [3.07, 1.45, 45.09], [5.77, 9.3, 45.09], [2.36, 9.52, 45.09], [0.66, 1.65, 45.09], [5.76, 1.27, 42.5], [3.07, 3.91, 42.5], [0.67, 3.69, 42.5], [2.36, 1.06, 42.5], [3.07, 1.45, 39.92], [5.77, 9.3, 39.92], [2.36, 9.52, 39.91], [0.66, 1.65, 39.91], [5.76, 1.27, 37.33], [3.07, 3.91, 37.33], [0.67, 3.69, 37.33], [2.36, 1.06, 37.33], [3.01, 1.41, 34.69], [5.71, 8.98, 34.69], [2.29, 9.44, 34.15], [0.62, 1.65, 34.8], [5.52, 0.73, 32.45], [3.31, 4.61, 32.36], [0.29, 3.84, 32.03], [2.63, 1.36, 32.03]], "largest_force_eV_per_A": 0.072}, "notes_on_the_results": {"warnings": ["The slab of MgMoN₂ carries a field, by which its levels are put 0.17 eV higher at the interface than in its middle. The values are less sure for that.", "Alone, the slab of MgMoN₂ has states deep in its gap, as a face that isn't fully reconstructed does. Its bare levels, the dipole and the work may therefore be far from a real surface's, and so may the line-up where the crystals hardly bond.", "In r²SCAN's narrower gaps the two crystals' bands overlap, so charge that passes between them may make the offsets too small.", "The joined cell has rearranged, moving an atom of F in TlF by 1.5 Å, and another search could end elsewhere."]}, "run_times": ["structure search with the learned potential PET-MAD and D3 (208 atoms): 290 s on 16 vCPUs (Intel Xeon).", "r²SCAN+rVV10 potentials and edges of a bulk crystal in our DFT code, 2 runs (8 atoms): 4 s each on 16 vCPUs (AMD EPYC).", "HSE06 band edges of a bulk crystal in our DFT code, 2 runs (8 atoms): 5 to 8 s each on 16 vCPUs (AMD EPYC).", "r²SCAN+rVV10 relaxation of a slab in our DFT code, 3 runs (64 to 208 atoms): 57 to 854 s each on 16 vCPUs (AMD EPYC, Intel Xeon).", "r²SCAN+rVV10 single point of a slab in our DFT code, 3 runs (64 to 208 atoms): 24 to 282 s each on 16 vCPUs (AMD EPYC, Intel Xeon)."]}